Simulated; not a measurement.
{"property": "binding of a point defect to a dislocation", "host": "Ru", "host_structure": "hcp", "dislocation": "basal ⟨a⟩ edge dislocation", "burgers_vector": "1/3⟨11-20⟩, 2.69 Å long", "line": "⟨1-100⟩", "glide_plane": "(0001)", "defect": "Re in place of Ru", "series": ["Substitutes for Ru, and its vacancy, at the basal ⟨a⟩ edge dislocation in Ru, by defect", "Re in place of Ru at the dislocations of Ru, by dislocation", "Substitutional Re at the basal ⟨a⟩ edge dislocation in hcp elements, by host"], "definition": "The defect's energy in the perfect crystal less that at its best place found at the core, each over the same cell without it, so that a positive value means attraction. The defect is defined by the atoms added and removed, and may take any shape.", "cell": "A periodic cell of 744 atoms, 9.3 Å long along the line, has two straight dislocations of opposite sign. Each lies 23 Å from the nearest other, and the cell was strained to cancel its mean normal stresses across the line, which leaves shear stresses of up to 1.7 GPa. Like dislocations repeat every 42 Å on a glide plane, which makes a split or spread core narrower than a lone one. One dislocation takes the defect.", "method": "Plane-wave PAW DFT in our DFT code, at 0 K, with no vibrations or spin–orbit coupling. Every run has a cutoff of 330 eV (the middle of its fade, and below the program's default for many elements), with our DFT code's larger frozen core for Ru, and Gaussian smearing of 0.25 eV. PBEsol relaxed the structures, at its own lattice. The values in r²SCAN and RPBE are single points on those, scaled to each one's own volume. Each supercell's energy follows our DFT code's search for lower electronic states, magnetic ones included. The reference is a perfect supercell of 256 atoms with the same length along the line. Forces are under 0.02 eV/Å, with the atoms over 11 Å across the line from the defect held, on a 1×1×2 k-mesh that is shifted by a quarter step. Half-shifted meshes of 2×2×6 and 3×3×7 in the two cells, run from the same moments with no new search, change PBEsol's binding by +0.00 eV, which is added to each method's value. They also decide between places within 0.08 eV.", "search": "At the core the learned potential PET-MAD made 47 relaxations, from unlike sites and from random leaps. DFT relaxed 6 structures: the lowest of those and some sites picked for their strain or bonding. The perfect crystal was searched likewise, with 1 in DFT.", "known_errors": "This kind of calculation narrowly missed its check against measurements. r²SCAN gave 9 of 13 bindings within a factor of 1.5 (median error 18%), while H in Al, N in Fe, O in Ta and Ag in Al were 36 to 70% too weak. Differences between like cases had 13 of 16 signs right, but a median error of 53%, where 50% was allowed. That covers only the hosts Al, Fe, Ni, Cu, Ag, Ta and W. In a test with embedded-atom potentials, this cell bound a vacancy 35% more strongly in Mg and 9% more strongly in Zr than a cell over twice as wide. In 5 DFT repeats, a line at least half as long again changed the binding by 0.015 eV (3%) on average. In 11 random cases, a search twice as wide and from another seed changed none by over 0.03 eV (3%). On nine bindings in Al, Cu, Mo and W, eight of them in smaller cells, r²SCAN in VASP differed by 0.012 eV (2%) on average, and by at most 0.035 eV (9%). On 27 in Al, Nb and Ta it differed by 0.029 eV (4%) on average, and most for Fe, whose moments differed too: by 0.12 eV (14%) in Ta, and by 0.23 eV in Nb, where our DFT code found no binding. In 58 tests of r²SCAN, PBEsol and RPBE on small cells, these settings gave forces within 0.5% of those at 600 eV with the default cores.", "binding_energy_eV": {"PBEsol": 0.14, "r²SCAN": 0.14, "RPBE": 0.11}, "agreement": "All find attraction. They span 0.03 eV, or 23% of their mean size.", "by_place": {"about": "PBEsol's binding at each unlike place that it relaxed, on the relaxations' mesh, plus the finer meshes' change of the best place's binding. So the other rows can be 0.1 eV off.", "columns": ["x from the core's middle (Å)", "y", "the clean site's volume (% over the crystal's)", "nearest atoms", "binding (eV)"], "rows": [[-1.2, 3.9, 3.9, "12 Ru at 2.58–2.90 Å", 0.14], [0.3, 3.9, 4.0, "12 Ru at 2.58–2.88 Å", 0.14], [8.3, -10.9, -0.2, "12 Ru at 2.63–2.69 Å", 0.0, "between the dislocations"], [3.4, 1.8, 12.0, "11 Ru at 2.58–2.95 Å", 0.0], [-3.5, -0.4, -2.5, "11 Ru at 2.49–2.73 Å", -0.12], [-2.3, -2.6, -5.0, "12 Ru at 2.56–2.68 Å", -0.12]]}, "structures_in_PBEsol": {"about": "Of the main states. Atoms are given in Å from the guest, with z along the line, and at the core y normal to (0001). The crystal's nearest neighbours are 2.66 Å apart. A Löwdin charge depends on its basis, and suits only a comparison of the two places.", "clean_core": {"atoms_unlike_the_crystal's_by_common_neighbour_analysis_in_4.66_ang_of_line": {"fcc": 4, "other": 10}}, "at_the_core": {"ang_from_the_core's_middle": 4.1, "side": "away from the extra half-plane (stretched)", "clean_site's_Voronoi_volume_percent_over_the_crystal's": 3.9, "nearest_atoms": "12 Ru at 2.58–2.90 Å", "ang_off_its_site": 0.02, "host_atoms_that_moved_over_0.3_bonds": 0, "Lowdin_charge_e": 0.25, "moment_added_to_the_cell_muB": 0.0, "atoms": ["Re 0.00 0.00 0.00", "Ru 0.09 -2.09 -1.51", "Ru 1.32 -2.06 0.84", "Ru -1.37 2.09 0.70", "Ru 1.46 2.06 0.71", "Ru 0.03 2.07 -1.63", "Ru -1.52 -2.07 0.74", "Ru -1.39 -0.02 2.33", "Ru 1.48 0.00 -2.31", "Ru -1.43 -0.04 -2.36", "Ru 1.45 0.01 2.36", "Ru -2.86 0.02 -0.06", "Ru 2.90 -0.02 0.01", "Ru 0.04 2.07 3.05", "Ru 2.83 -2.11 -1.46", "Ru 0.15 -2.10 3.22", "Ru -2.76 2.13 -1.65", "Ru 2.89 2.07 -1.62"]}, "in_the_perfect_crystal": {"nearest_atoms": "12 Ru at 2.63–2.69 Å", "ang_off_its_site": 0.0, "host_atoms_that_moved_over_0.3_bonds": 0, "Lowdin_charge_e": 0.22, "moment_added_to_the_cell_muB": 0.0, "atoms": ["Re 0.00 0.00 0.00", "Ru 0.00 -2.12 1.55", "Ru 0.00 2.12 1.55", "Ru 1.35 -2.12 -0.78", "Ru -1.35 -2.12 -0.78", "Ru 1.35 2.12 -0.78", "Ru -1.35 2.12 -0.78", "Ru 1.35 0.00 2.33", "Ru -1.35 0.00 2.33", "Ru -1.34 0.00 -2.34", "Ru -2.69 0.00 0.01", "Ru 1.34 0.00 -2.34", "Ru 2.69 0.00 0.00", "Ru 2.69 -2.12 1.55", "Ru 2.69 2.13 1.55", "Ru -2.69 -2.13 1.55", "Ru -2.69 2.13 1.55", "Ru 0.00 -2.12 -3.11", "Ru 0.00 2.13 -3.11"]}}, "run_times": ["PBEsol relaxation of the host alone in the dipole's cell, with a search for lower electronic states, in our DFT code (744 atoms): 293 s on one H200.", "a search of a defect's sites and shapes, with the learned potential PET-MAD, 2 runs (256 to 744 atoms): 97 to 227 s each on 16 vCPUs (AMD EPYC).", "PBEsol relaxation of the defect in the dipole's cell, with a search for lower electronic states, in our DFT code, 6 runs (744 atoms): 217 to 243 s each on one H100.", "PBEsol single point of the host alone in the dipole's cell, on a finer mesh, in our DFT code, 2 runs (744 atoms): 91 to 172 s each on one H200.", "PBEsol single point of the defect in the dipole's cell, on a finer mesh, in our DFT code, which lacked memory, which ended unfinished, 2 runs: 500 to 1,061 s each on 32 vCPUs (AMD EPYC, Intel Xeon).", "PBEsol single point of the defect in the dipole's cell, on a finer mesh, in our DFT code, 2 runs (744 atoms): 129 to 166 s each on one H100.", "r²SCAN single point of the defect in the dipole's cell, with a search for lower electronic states, in our DFT code (744 atoms): 359 s on one H100.", "r²SCAN single point of the host alone in the dipole's cell, with a search for lower electronic states, in our DFT code (744 atoms): 313 s on one H200.", "RPBE single point of the defect in the dipole's cell, with a search for lower electronic states, in our DFT code (744 atoms): 202 s on one H100.", "RPBE single point of the host alone in the dipole's cell, with a search for lower electronic states, in our DFT code (744 atoms): 185 s on one H200.", "PBEsol relaxation of the host alone in the perfect supercell, with a search for lower electronic states, in our DFT code (256 atoms): 671 s on 16 vCPUs (AMD EPYC).", "PBEsol relaxation of the defect in the perfect supercell, with a search for lower electronic states, in our DFT code (256 atoms): 29 s on one H100.", "PBEsol single point of the host alone in the perfect supercell, on a finer mesh, in our DFT code (256 atoms): 28 s on one H200.", "PBEsol single point of the defect in the perfect supercell, on a finer mesh, in our DFT code (256 atoms): 28 s on one H100.", "r²SCAN single point of the defect in the perfect supercell, with a search for lower electronic states, in our DFT code (256 atoms): 39 s on one H100.", "r²SCAN single point of the host alone in the perfect supercell, with a search for lower electronic states, in our DFT code (256 atoms): 1,040 s on 16 vCPUs (AMD EPYC).", "RPBE single point of the defect in the perfect supercell, with a search for lower electronic states, in our DFT code (256 atoms): 24 s on one H100.", "RPBE single point of the host alone in the perfect supercell, with a search for lower electronic states, in our DFT code (256 atoms): 582 s on 16 vCPUs (AMD EPYC)."]}